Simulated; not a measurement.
{"subject": "a clean grain boundary", "material": "Ge (diamond)", "boundary": "Σ83 (119)[1-10] symmetric tilt boundary", "method": "Plane-wave PAW DFT in our DFT code, at 0 K, without vibrations or spin–orbit coupling. The cell is a periodic bicrystal of 200 atoms, with two equivalent boundaries about 16 Å apart. r²SCAN relaxed its atoms (to 0.01 eV/Å, from a shaken start in place of the program's test for saddles) and its third vector, with the other two held at r²SCAN's bulk lattice. The boundary's energy is the bicrystal's excess over the perfect crystal, on the same k-points in the plane. The work of separation is the energy to part one boundary into two faces in the same repeat, so it has no plastic work and no larger reconstruction. The faces are as the cut leaves them, and may keep part of the boundary. r²SCAN relaxed the faces on a coarser mesh, and their energy is on the bicrystal's. The values in HSE06 and PBEsol are single points on r²SCAN's structures, scaled evenly to each method's own bulk volume. The bicrystal's mesh has 3 k-points (2 in HSE06), a Gaussian smearing of 0.01 eV is extrapolated to none, and the smooth cutoff's middle is 450 eV in r²SCAN, 300 eV in HSE06 and 450 eV in PBEsol. The search for lower electronic states was on for these energies.", "search": "Potentials only proposed the structures. 7,097 trials, many with annealing, varied the grains' slide and the boundary's number of atoms, in repeats of up to 2 coincidence cells. Most ran on Tersoff's and Kumagai's potentials for silicon, scaled to this lattice, and the learned potential PET-MAD ranked the best. The first two searches, which were independent, did not end on the same energy. r²SCAN relaxed 4 candidates, and this is the lowest that ended soundly, or the simplest within 0.003 J/m² plus 0.7% of it. The cut is the weakest that the potential found among 137 flat and wavy ones, with the two weakest compared in r²SCAN.", "lab_check": "Our energies of semiconductors' boundaries have no lab check, as we found no usable measurement in Si or Ge.", "our_tests": "These are of samples from all our crystals. Of 62 boundaries searched again, about three times as long and from other seeds, 4 fell by 3 to 5% in energy and no other by over 1%. In 30, grains 1.7 times as thick changed the energy by 1.3% on average (at most 6.5%), and the excess volume by 0.03 Å (10% of its mean). Relaxing 13 again, with no symmetry and the program's own tolerances and test for saddles, left 12 within 0.5%, while one grain of the other transformed. On six, VASP's r²SCAN was within 3% of our DFT code's in the work of separation, and in the energy within 4%, or 0.003 J/m² for a twin of 0.02.", "doubts": ["Its work of separation is an upper bound, as a larger repeat or a further search may find a weaker cut.", "Some of these results are doubtful; see the notes after them."], "geometry": {"relation": "The upper grain is the lower one turned by 180° about the boundary's normal.", "disorientation_deg": 17.9, "lower_grain's_directions": {"x": "[1-10]", "y": "[99-2]"}, "r²SCAN_lattice_constants_A": [5.677, 5.677, 5.677], "in_series": ["symmetric tilt about [1-10], at 17.9° (the tilt angle, which is 0° on (001))"]}, "boundary_energy_J_m2": {"r²SCAN": 0.488, "HSE06": 0.467, "PBEsol": 0.407}, "work_of_separation_J_m2": {"r²SCAN": 1.81, "HSE06": 1.75, "PBEsol": 1.64}, "agreement": "The methods agree on the sign of the boundary's energy, and span 17% of r²SCAN's value. The methods agree on the sign of the work of separation, and span 9% of r²SCAN's value.", "r²SCAN_plain_faces": {"about": "r²SCAN relaxed the perfect crystal's slab, 14 Å thick or more and in its smallest repeat, at the flat cut on this plane that the potential found weakest. Where the grains' planes differ, it's the mean of their two slabs. They weren't rebuilt, and here lie well above the faces that the boundary's own cut leaves. The work to those faces is the work of that cleaving less the boundary's energy.", "work_of_cleaving_the_perfect_crystal_J_m2": 2.89, "work_of_separation_to_those_faces_J_m2": 2.4}, "r²SCAN_form": {"about": "A bond joins atoms within 3.07 Å. An atom is disturbed if its nearest shells, of twelve or more atoms, lie, as a root mean square, over a tenth of the shortest bond from their places in either grain. A hole's radius is the distance from its middle to the nearest nucleus. Counts are for one boundary.", "excess_volume_A3_per_A2": 0.18, "repeat_in_coincidence_cells": 2, "repeat's_area_A2": 146.8, "the_boundary's_plane_is": "no mirror or glide plane", "disturbed_atoms_per_nm2": 41.6, "net_bonds_missing_per_nm2": 0.0, "bonds_cut_in_separation_per_nm2": 9.5, "shortest_distances_A": {"bicrystal": {"Ge–Ge": 2.38}, "bulk": {"Ge–Ge": 2.46}}, "roomiest_hole's_radius_A": {"bicrystal": 3.11, "bulk": 2.46}}, "r²SCAN_sites": {"about": "The 12 most disturbed of the boundary's unlike sites, and then the bulk's.", "columns": ["element", "height_over_the_boundary_A", "in_each_repeat", "bonds", "shortest_bond_A", "mean_bond_A", "voronoi_volume_A3", "bader_charge_e"], "rows": [["Ge", -2.14, 1, 4, 2.42, 2.46, 22.7, 0.02], ["Ge", -2.66, 1, 4, 2.42, 2.48, 23.2, 0.0], ["Ge", 1.59, 1, 4, 2.46, 2.5, 25.2, 0.0], ["Ge", 1.62, 1, 4, 2.47, 2.51, 25.3, 0.01], ["Ge", 0.53, 1, 4, 2.38, 2.42, 23.5, -0.02], ["Ge", 0.27, 1, 4, 2.42, 2.46, 23.3, 0.03], ["Ge", -0.7, 1, 4, 2.45, 2.48, 25.0, 0.0], ["Ge", -0.68, 1, 4, 2.45, 2.48, 25.2, -0.01], ["Ge", -0.01, 1, 4, 2.44, 2.48, 22.7, -0.03], ["Ge", 2.5, 1, 4, 2.45, 2.47, 24.2, 0.0], ["Ge", 2.65, 1, 4, 2.38, 2.44, 23.0, 0.0], ["Ge", 0.16, 1, 4, 2.44, 2.46, 22.9, 0.01], ["Ge", "bulk", null, 4, 2.46, 2.46, 22.9, 0.0]]}, "band_edges_eV": {"about": "The bicrystal's levels are of its sampled k-points alone, which can miss their extremes by tenths of an eV, and a level within about 0.05 eV of an edge can't be told from it. The grains' edges are the perfect crystal's, aligned by the potentials at the atoms in their middles, and where the grains differ, the edge nearer to midgap is taken, and their offset alone narrows the cell's gap. A level beyond its edge, or a gap wider than the crystal's, comes from that sampling or the thin grains, and means only that no level was found in the gap there.", "r²SCAN": {"gap": 0.45, "the_perfect_crystal's_gap": 0.35, "highest_filled_level_over_the_valence_edge": -0.24, "lowest_empty_level_over_the_conduction_edge": -0.14}, "HSE06": {"gap": 0.79, "the_perfect_crystal's_gap": 0.71, "highest_filled_level_over_the_valence_edge": -0.26, "lowest_empty_level_over_the_conduction_edge": -0.18}}, "r²SCAN_other_forms": [{"repeat_in_coincidence_cells": 2, "boundary_energy_J_m2": 0.523, "excess_volume_A3_per_A2": 0.24}, {"repeat_in_coincidence_cells": 2, "boundary_energy_J_m2": 0.528, "excess_volume_A3_per_A2": 0.24}], "r²SCAN_structure": {"about": "The relaxed bicrystal, in Cartesian Å. One boundary lies at z = 15.76, and the other at about 0.", "cell": [[8.028, 0.0, 0.0], [-2.007, 18.285, 0.0], [0.0, 0.0, 31.525]], "atoms": ["Ge -0.89 8.16 0.16", "Ge 1.28 7.04 0.27", "Ge 2.87 12.26 0.51", "Ge -1.11 12.23 0.51", "Ge 5.12 6.83 0.53", "Ge -1.01 16.30 0.59", "Ge 2.99 16.33 0.60", "Ge 1.71 2.14 1.59", "Ge 4.28 2.16 1.62", "Ge -1.02 10.09 1.68", "Ge 2.99 10.14 1.71", "Ge 2.92 14.22 1.98", "Ge -1.06 14.19 1.99", "Ge -0.96 18.14 2.37", "Ge 2.95 18.16 2.38", "Ge 1.79 6.15 2.50", "Ge 4.30 6.08 2.65", "Ge 0.99 9.94 3.06", "Ge 5.00 9.98 3.07", "Ge 1.09 3.89 3.23", "Ge 4.87 3.83 3.37", "Ge 4.95 14.01 3.40", "Ge 0.95 14.00 3.43", "Ge 5.01 18.01 3.80", "Ge 0.99 17.86 3.90", "Ge 1.06 7.79 4.17", "Ge 4.93 7.82 4.23", "Ge 7.03 3.67 4.55", "Ge 1.00 11.81 4.61", "Ge 5.00 11.84 4.62", "Ge 2.92 3.62 4.84", "Ge 4.99 15.84 5.05", "Ge 0.98 15.76 5.14", "Ge 7.02 7.54 5.46", "Ge 7.02 1.45 5.59", "Ge 2.98 7.65 5.67", "Ge 2.97 1.35 5.68", "Ge -1.01 11.59 5.98", "Ge 3.00 11.59 6.03", "Ge 6.99 5.30 6.42", "Ge -1.04 15.60 6.52", "Ge 3.02 15.59 6.54", "Ge 2.91 5.37 6.58", "Ge 5.02 1.22 7.04", "Ge 0.96 1.21 7.07", "Ge -1.02 9.38 7.11", "Ge 2.98 9.44 7.30", "Ge -0.99 13.39 7.61", "Ge 3.05 13.39 7.67", "Ge 4.99 5.06 7.81", "Ge 0.88 5.16 7.96", "Ge 3.01 17.39 8.23", "Ge -1.05 17.38 8.24", "Ge 5.05 9.14 8.58", "Ge 0.92 9.18 8.62", "Ge 5.01 2.86 8.89", "Ge 0.98 2.89 8.89", "Ge 1.00 13.18 9.02", "Ge 5.09 13.13 9.03", "Ge 4.95 6.82 9.47", "Ge 0.99 17.22 9.62", "Ge 4.99 17.17 9.66", "Ge 0.78 6.95 9.73", "Ge 5.14 10.97 10.24", "Ge 1.02 11.02 10.24", "Ge 7.02 2.60 10.30", "Ge 2.99 2.67 10.30", "Ge 0.96 15.02 10.60", "Ge 5.03 14.97 10.63", "Ge 2.93 6.61 10.85", "Ge 6.73 6.57 11.14", "Ge 2.99 0.55 11.54", "Ge 3.10 10.78 11.54", "Ge 7.02 0.50 11.55", "Ge -0.91 10.95 11.75", "Ge 2.98 14.76 11.88", "Ge -1.01 14.97 12.01", "Ge 3.03 4.41 12.03", "Ge 7.00 4.29 12.04", "Ge 3.34 8.47 12.36", "Ge 5.00 0.30 12.98", "Ge 1.00 0.37 13.04", "Ge 5.63 7.74 13.10", "Ge 3.00 12.68 13.11", "Ge -0.99 12.89 13.17", "Ge 1.02 4.20 13.44", "Ge 5.02 4.04 13.47", "Ge -0.68 9.36 13.62", "Ge 3.00 16.29 13.76", "Ge -1.00 16.40 14.01", "Ge 1.58 8.40 14.02", "Ge 4.98 13.09 14.48", "Ge 1.03 13.09 14.53", "Ge 5.17 6.04 14.83", "Ge 5.02 1.97 14.85", "Ge 1.02 2.11 14.86", "Ge 1.14 6.14 14.92", "Ge 4.94 15.54 15.06", "Ge 1.07 15.54 15.08", "Ge 2.67 9.84 15.75", "Ge 6.91 10.13 15.92", "Ge 4.74 11.25 16.03", "Ge 3.15 6.03 16.27", "Ge 7.13 6.06 16.27", "Ge 0.90 11.45 16.30", "Ge 7.03 1.99 16.35", "Ge 3.03 1.95 16.36", "Ge 4.31 16.14 17.36", "Ge 1.74 16.12 17.38", "Ge 7.04 8.19 17.45", "Ge 3.03 8.15 17.47", "Ge 3.10 4.06 17.74", "Ge 7.08 4.09 17.75", "Ge 6.98 0.14 18.13", "Ge 3.08 0.12 18.14", "Ge 4.23 12.13 18.26", "Ge 1.72 12.21 18.41", "Ge 5.03 8.34 18.82", "Ge 1.03 8.31 18.83", "Ge 4.93 14.39 18.99", "Ge 1.15 14.45 19.13", "Ge 1.07 4.27 19.16", "Ge 5.07 4.29 19.20", "Ge 1.02 0.28 19.56", "Ge 5.03 0.42 19.66", "Ge 4.96 10.50 19.94", "Ge 1.09 10.46 19.99", "Ge -1.00 14.62 20.31", "Ge 5.02 6.47 20.37", "Ge 1.02 6.45 20.38", "Ge 3.10 14.66 20.60", "Ge 1.03 2.45 20.82", "Ge 5.04 2.53 20.91", "Ge -1.00 10.74 21.22", "Ge -1.00 16.84 21.36", "Ge 3.04 10.63 21.43", "Ge 3.05 16.93 21.44", "Ge 7.03 6.70 21.74", "Ge 3.03 6.70 21.79", "Ge -0.97 12.98 22.18", "Ge 7.06 2.69 22.28", "Ge 3.00 2.70 22.30", "Ge 3.11 12.91 22.34", "Ge 1.00 17.06 22.80", "Ge 5.06 17.07 22.83", "Ge 7.04 8.91 22.88", "Ge 3.04 8.84 23.06", "Ge 7.01 4.90 23.37", "Ge 2.97 4.90 23.44", "Ge 1.03 13.22 23.57", "Ge 5.15 13.12 23.73", "Ge 3.01 0.90 23.99", "Ge 7.07 0.91 24.00", "Ge 0.97 9.15 24.35", "Ge 5.10 9.10 24.38", "Ge 1.01 15.42 24.65", "Ge 5.04 15.39 24.66", "Ge 5.02 5.11 24.78", "Ge 0.93 5.15 24.80", "Ge 1.07 11.47 25.24", "Ge 5.04 1.06 25.38", "Ge 1.03 1.12 25.42", "Ge 5.25 11.33 25.49", "Ge 0.88 7.31 26.00", "Ge 5.00 7.27 26.00", "Ge -1.00 15.68 26.06", "Ge 3.03 15.61 26.07", "Ge 5.06 3.26 26.36", "Ge 0.99 3.32 26.39", "Ge 3.09 11.67 26.61", "Ge -0.70 11.72 26.90", "Ge 3.03 17.74 27.30", "Ge 2.92 7.51 27.30", "Ge -1.00 17.79 27.31", "Ge 6.93 7.33 27.51", "Ge 3.04 3.52 27.65", "Ge 7.03 3.32 27.77", "Ge 2.99 13.88 27.79", "Ge -0.98 13.99 27.80", "Ge 2.68 9.81 28.13", "Ge 1.02 17.98 28.74", "Ge 5.02 17.91 28.81", "Ge 0.40 10.54 28.87", "Ge 3.02 5.60 28.87", "Ge 7.01 5.40 28.93", "Ge 5.00 14.09 29.20", "Ge 1.00 14.25 29.23", "Ge 6.70 8.93 29.38", "Ge 3.02 2.00 29.52", "Ge 7.03 1.89 29.77", "Ge 4.44 9.89 29.78", "Ge 1.04 5.19 30.24", "Ge 4.99 5.19 30.29", "Ge 0.85 12.25 30.60", "Ge 1.01 16.31 30.61", "Ge 5.00 16.18 30.62", "Ge 4.88 12.14 30.68", "Ge 1.08 2.74 30.82", "Ge 4.95 2.75 30.84", "Ge 3.35 8.45 31.51"]}, "notes_on_the_results": {"doubts": ["Few or none of the search's random starts led straight to this form, so a lower one may well exist.", "The grains are distorted even in their middles (an atom's neighbours lie up to 0.21 Å from their places), so the two boundaries interact. ", "Its other forms may differ from it only in their grains' thickness."]}, "run_times": ["search for the boundary's low forms, on Tersoff's potential for silicon (in LAMMPS) and the learned potential PET-MAD, 3 runs: 1,131 to 1,329 s each on 16 vCPUs (AMD EPYC, Intel Xeon).", "search for the boundary's low forms, on Kumagai's potential for silicon (in LAMMPS) and the learned potential PET-MAD, 3 runs: 977 to 1,433 s each on 16 vCPUs (Intel Xeon).", "r²SCAN relaxation of the bulk, in our DFT code (2 atoms): 6 s on 16 vCPUs (AMD EPYC).", "r²SCAN relaxation of one form of the boundary, with single points of it and of the perfect crystal, in our DFT code, 4 runs (192 to 200 atoms): 302 to 1,432 s each on 16 vCPUs (AMD EPYC, Intel Xeon).", "r²SCAN single points of the bicrystal and the perfect crystal, in our DFT code, 3 runs (192 to 200 atoms): 26 to 32 s each on one H100.", "search for the weakest cut, on the learned potential PET-MAD (200 atoms): 201 s on 16 vCPUs (AMD EPYC).", "r²SCAN relaxation and single point of the cleaved cell, in our DFT code, 3 runs (46 to 200 atoms): 37 to 54 s each on one H100.", "HSE06 relaxation of the bulk, in our DFT code (2 atoms): 26 s on 16 vCPUs (AMD EPYC).", "HSE06 single points of the bicrystal and the perfect crystal, in our DFT code (200 atoms): 58 s on one H100.", "HSE06 single point of the cleaved cell, in our DFT code (200 atoms): 55 s on one H100.", "PBEsol relaxation of the bulk, in our DFT code (2 atoms): 5 s on 16 vCPUs (AMD EPYC).", "PBEsol single points of the bicrystal and the perfect crystal, in our DFT code (200 atoms): 29 s on one H100.", "PBEsol single point of the cleaved cell, in our DFT code (200 atoms): 23 s on one H100.", "search for the perfect crystal's weakest flat cut, on the learned potential PET-MAD (46 atoms): 36 s on 8 vCPUs (Intel Xeon)."]}